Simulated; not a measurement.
{"material": "amorphous Si₅₀Ta₄₄Ti₆ oxynitride with 10% N", "family": "silicate, aluminate and oxynitride glasses", "design": {"Al": 0, "Mg": 0, "Sr": 0, "La": 0, "Y": 0, "Sc": 0, "Ta": 44, "Ti": 6, "nitrogen": 10}, "nominal_atomic_percent": {"Si": 16.05, "Ta": 14.13, "Ti": 1.93, "O": 61.1, "N": 6.79}, "method": "One small cell of this glass, which a learned potential quenched from the melt. r²SCAN in the DFT code relaxed the atoms without spin, in a cell whose volume the potential had set, and HSE06 was run on the result. A gap lies between a cell's highest filled and lowest empty levels at Γ, so tail and defect states count. The formation energy is from the elements' crystals and O₂ and N₂ molecules, with no correction. The quench is many orders of magnitude faster than any real melt's, and the glass has no hydrogen or pores, so a deposited film may be denser or lighter. This composition may crystallise, unmix or lose nitrogen when it is really melted.", "check_against_measurements": "None of these values has been checked against measurements.", "atoms_in_the_cell": {"N": 5, "O": 50, "Si": 13, "Ta": 11, "Ti": 2}, "shows_crystalline_order": false, "formation_energy_ev_per_atom": -2.762, "r2scan_gap_ev": 3.349, "hse06_gap_ev": 4.309, "relaxation": {"converged": true, "steps": 14, "energy_change_ev": -0.311, "largest_force_left_ev_per_angstrom": 0.046}, "structure_from_the_learned_potential": {"cubic_cell_side_angstrom": 10.773, "positions_angstrom": {"N": [[1.062, 1.058, 2.604], [5.592, 5.706, 2.329], [7.286, 2.079, 10.553], [3.267, 10.283, 0.244], [7.558, 1.586, 7.941]], "O": [[7.317, 7.364, 0.856], [3.023, 4.524, 7.997], [2.232, 5.284, 5.27], [6.6, 7.285, 4.252], [10.311, 3.511, 2.289], [4.071, 3.805, 3.432], [3.478, 4.481, 0.995], [0.491, 4.368, 7.35], [7.783, 9.917, 0.335], [1.868, 7.774, 4.668], [9.428, 5.303, 5.739], [4.646, 7.721, 0.855], [4.068, 2.932, 10.003], [2.749, 7.536, 7.133], [8.992, 2.813, 4.5], [10.439, 1.328, 8.13], [9.176, 3.952, 8.844], [3.62, 1.791, 1.596], [9.75, 1.357, 0.007], [0.308, 5.888, 3.573], [2.263, 9.909, 6.122], [6.473, 0.734, 2.198], [0.095, 9.45, 8.099], [9.258, 1.039, 2.533], [3.95, 10.702, 3.526], [6.017, 4.756, 4.852], [2.879, 6.154, 2.859], [2.304, 0.224, 8.642], [3.943, 3.335, 5.962], [5.76, 2.106, 4.597], [2.213, 8.939, 2.081], [4.942, 0.535, 8.98], [3.955, 8.912, 9.018], [1.561, 2.764, 0.273], [9.482, 8.25, 10.185], [7.827, 6.122, 7.823], [5.734, 5.606, 10.424], [4.382, 8.393, 5.306], [1.305, 8.196, 10.133], [6.658, 8.247, 6.659], [3.264, 6.531, 9.646], [5.155, 6.669, 8.013], [10.558, 6.846, 8.334], [0.677, 3.202, 4.721], [6.449, 9.89, 4.658], [5.736, 3.834, 8.345], [1.827, 1.911, 6.731], [7.004, 8.224, 9.203], [10.664, 0.411, 5.477], [8.132, 5.312, 3.311]], "Si": [[4.004, 5.062, 2.444], [6.725, 7.272, 7.922], [3.726, 7.443, 8.383], [7.919, 8.405, 10.523], [6.613, 5.762, 3.707], [1.794, 6.265, 4.087], [4.966, 3.506, 4.764], [10.756, 8.248, 9.162], [3.138, 2.914, 0.579], [5.864, 6.616, 0.909], [2.821, 8.454, 5.77], [6.003, 8.439, 5.205], [3.62, 10.509, 9.371]], "Ta": [[2.087, 3.761, 6.439], [9.01, 2.091, 9.025], [10.485, 1.642, 4.122], [2.726, 0.129, 2.128], [4.376, 4.761, 9.293], [9.663, 5.366, 7.61], [2.894, 8.386, 0.434], [9.734, 4.546, 3.979], [7.989, 0.828, 1.098], [6.1, 2.065, 9.019], [1.017, 0.211, 7.199]], "Ti": [[5.664, 0.5, 3.802], [0.156, 2.139, 1.292]]}}, "structure_relaxed_by_dft": {"cubic_cell_side_angstrom": 10.773, "positions_angstrom": {"N": [[1.067, 1.048, 2.562], [5.577, 5.746, 2.365], [7.246, 2.038, 10.415], [3.263, 10.304, 0.243], [7.475, 1.737, 7.788]], "O": [[7.327, 7.393, 0.899], [3.036, 4.516, 8.079], [2.289, 5.233, 5.286], [6.59, 7.268, 4.354], [10.359, 3.523, 2.299], [4.085, 3.773, 3.443], [3.55, 4.439, 0.966], [0.504, 4.373, 7.336], [7.893, 9.911, 0.367], [1.896, 7.72, 4.659], [9.403, 5.221, 5.745], [4.658, 7.76, 0.893], [4.064, 2.861, 9.992], [2.772, 7.496, 7.142], [9.0, 2.792, 4.425], [10.318, 1.262, 8.067], [9.13, 3.981, 8.826], [3.633, 1.767, 1.596], [9.713, 1.477, 10.734], [0.309, 5.834, 3.631], [2.205, 9.86, 6.149], [6.478, 0.766, 2.156], [0.12, 9.427, 8.104], [9.273, 1.123, 2.431], [3.929, 10.73, 3.525], [6.026, 4.728, 4.856], [2.843, 6.065, 2.839], [2.28, 0.226, 8.652], [3.992, 3.287, 6.005], [5.788, 2.079, 4.595], [2.24, 8.937, 2.026], [4.949, 0.472, 8.892], [3.875, 8.881, 9.087], [1.566, 2.758, 0.285], [9.466, 8.178, 10.131], [7.899, 6.264, 7.811], [5.724, 5.623, 10.488], [4.372, 8.427, 5.329], [1.271, 8.193, 10.165], [6.645, 8.377, 6.708], [3.285, 6.536, 9.689], [5.188, 6.713, 8.037], [10.629, 6.821, 8.298], [0.718, 3.155, 4.748], [6.436, 9.893, 4.595], [5.716, 3.908, 8.416], [1.814, 1.919, 6.802], [6.959, 8.28, 9.26], [10.72, 0.435, 5.453], [8.114, 5.357, 3.314]], "Si": [[4.021, 5.03, 2.449], [6.738, 7.351, 7.947], [3.739, 7.408, 8.398], [7.936, 8.399, 10.541], [6.595, 5.774, 3.748], [1.806, 6.204, 4.102], [4.981, 3.474, 4.782], [10.771, 8.21, 9.147], [3.141, 2.873, 0.574], [5.864, 6.664, 0.94], [2.809, 8.424, 5.785], [5.989, 8.477, 5.24], [3.608, 10.508, 9.357]], "Ta": [[2.138, 3.762, 6.519], [8.93, 2.118, 8.946], [10.544, 1.671, 4.118], [2.702, 0.116, 2.12], [4.37, 4.733, 9.409], [9.675, 5.358, 7.607], [2.91, 8.381, 0.377], [9.687, 4.537, 3.973], [7.991, 0.864, 1.049], [6.041, 2.053, 8.92], [0.989, 0.22, 7.209]], "Ti": [[5.663, 0.51, 3.753], [0.116, 2.161, 1.278]]}}, "run_times": ["a learned potential's quench at 7 K/ps in LAMMPS, 4 melts to a run, 4 runs (399 to 402 atoms): 2,807 to 2,983 s each on 4 vCPUs (AMD EPYC).", "a learned potential's quench of 6 small cells in LAMMPS (78 atoms): 239 s on 4 vCPUs (AMD EPYC).", "r²SCAN relaxation, 6 runs (78 to 81 atoms): 28 to 103 s each on 16 vCPUs (AMD EPYC, Intel Xeon).", "r²SCAN single point, 6 runs (78 to 81 atoms): 6 to 8 s each on 16 vCPUs (AMD EPYC, Intel Xeon).", "HSE06 single point, 6 runs (78 to 81 atoms): 15 to 23 s each on 16 vCPUs (AMD EPYC, Intel Xeon)."]}